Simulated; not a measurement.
{"series": "Thermal ALD from Ru(Me-amd)2(CO)2 and N2H4", "what_changes": "the film or its face", "about": "These values are gathered from the members' own records, and the series may have further members that aren't given here. A pair of members is compared in the methods that have both. The methods disagree on it if two put it in opposite orders, each by more than any stated margin, and it's otherwise too close to tell if one is within that margin. Signs are counted likewise. A percentage is null where the mean size is within the margin. Agreement between methods doesn't show that they're right.", "quantities": [{"quantity": "the lowest temperature at which the film grows, limited or not, in K", "methods_and_checks": ["Our own mean-field simulations of thermal ALD on one face of the film, every 25 °C from 50 to 650 °C, with rate constants from plane-wave DFT: rev-vdW-DF2's structures and vibrations, and each functional's single points. Doses are 10 Pa of the precursor for 2 s and 100 Pa of each co-reactant for 10 s. optB88-vdW is close kin to rev-vdW-DF2, and RPBE has no dispersion, which can give a molecule a false barrier to landing. The model has only the film's own surface and buries free carbon only where a quantity says so, so it can miss the decomposition that ends a real window. It assumes that by-products never return, so that an uphill cycle can run, that a dose of Si or B limits itself, and that just one layer of a compound film can react in a cycle, and mixes freely. It also assumes that H and a co-reactant's own species don't crowd the precursor's, though in DFT's layers they do. Many windows rest on that, so a note gives rev-vdW-DF2's value with shared crowding where it differs. Each cycle has its own list of steps, whose choice can change a carbon-bearing precursor's growth hundreds of times, and decide whether there is any. A full layer can jam, since a step's products need their whole size in it, which can give a false lack of growth. Growth can be very sensitive to those sizes: making one residue 7% smaller cut one cycle's a hundredfold, and giving fragments that differ only in H their own sizes, in place of one, moved some onsets by over 200 K, in several functionals alike. Growth counts as the film's where it's near its composition, the precursor doesn't go on depositing with its residues, and no one foreign solid stays favoured, with over one atom a nm² of its foreign elements on the face, through all the doses (in unlimited growth, the precursor's) of the last cycle, or of most of the last ones where they swing. One usually is after some dose, so a real film may be impure. Growth doesn't count as self-limited where a longer dose of the precursor, or of a co-reactant with Al or Zn, was found to raise the deposit steeply, to several layers. All four functionals put every checked deposition from a halide, a carbonyl or RuO4 too far uphill, by about half of its enthalpy's mean size, so a lack of growth, or etching, may be false even where they agree. This model missed our pass mark against published processes (70% of each outcome right, and temperatures within 50 K, better than guessing their median and 75% in order). So did an earlier version, whose cases guided its changes. It ran at its own doses, on flat faces, and is fitted to no case, but wasn't built blind to any. Growth counted, self-limited or not, at any temperature that the paper tried, unless one foreign solid stayed favoured. The figures are rev-vdW-DF2's. Its new cases are too few for a pass. Of 6 processes that grew the metal, it grew it in 3, but all of those are just old cases with one more dose. In 6 that grew an oxide or a nitride, it grew no metal, but nothing else either. For 7 precursors, its temperatures of decomposition were a mean 219 K from the published ones (42% of the absolute temperature; +162 K with its sign), or 120 K (23%; +40 K) if their carbon can become graphite, against 85 K for guessing their median. Many of the published ones are only upper bounds, and one is disputed. On the old cases, which are no test of the changes, it grew the metal in 19 of the 24 that did (RPBE in 4, and rev-vdW-DF2 in 2 if every adsorbate crowds every other), and wrongly in 3 of the 11 that didn't. It was off by 78 K (16%; +58 K) in 18 lowest reported temperatures of growth, against 47 K for guessing, and by 267 K (50%; +255 K) in 8 of decomposition, or 126 K (24%; +37 K) with graphite, against 86 K. Temperatures outside 50 to 650 °C count as those ends, and without graphite 9 of the 15 precursors didn't decompose below 650 °C. Most of the processes that grew the metal burn the ligands of Ru, Rh or Ir, and none confirms the model's growth from a chloride, or of a silicide or an aluminide. The model also missed our pass mark on published processes for Co, Cu, Ni, Pt, W and four nitrides, with no silicide or aluminide among them. They were listed beforehand, but the model was then changed after runs on closely related cycles, and a few weren't calculated. In rev-vdW-DF2 it grew the metal in 13 of 15 that did (7 if every adsorbate crowds every other, and 4 in RPBE), though two of those were only a Cu precursor's own decomposition. The count stayed at 13 until more of nitrogen's steps were added, which made it 14, but that came after these results had been seen, so the gain is no test. It grew the metal in just 2 of 12 more that had been set aside as poorer tests. It grew a conducting nitride in 2 of 10 that did, and only from 450 °C. Of 28 that gave an oxide, another nitride or nothing, it wrongly grew the conductor in 11 (4 with that crowding), and nothing in 14. With O₂ or O₃ as the only co-reactant, all 12 processes of Co, Cu, Ni and W really gave oxides, but it gave the metal in 7. It was off by a mean 122 K (23% of the absolute temperature; +89 K with its sign) in 11 lowest reported temperatures of growth, most of all on the nitrides, against 79 K for guessing their median. In 11 temperatures of decomposition, many only bounds and none on Cu or Ni, it was off by 264 K (51%; +264 K), or 135 K (26%; +84 K) with graphite, against 66 K. Those figures count as 650 °C the 2 that didn't grow below that, and the 7 that didn't decompose (1 with graphite)."], "members": [{"member": "Ru(0001)", "note": "With shared crowding, 673 K. The cycles already deposit from 423 K in rev-vdW-DF2 (solid C), 448 K in r²SCAN+rVV10 (solid C) and 448 K in optB88-vdW (solid C), and only the favouring of that solid keeps this from counting. How much of it would form wasn't calculated. At 300 °C rev-vdW-DF2 favours solid C after Ru(Me-amd)2(CO)2, by 0.99 eV an atom. The model keeps such atoms on top, for another dose to remove, so a real film may be less pure, or that solid. As the precursor lands, a ligand already lets go of much of its hold on the metal, so its binding includes that, and its first barriers aren't those of the whole molecule. Whether a search finds such a form is partly chance, and can make similar precursors' binding differ by over 2 eV. The precursor's carbon has no sink in the model's main runs, so any that stays shuts the face, and limits the growth by assumption. A lack of deposition by the precursor alone, or a window's upper end, is therefore no sign that it's stable. In the other limit, if its carbon can also become graphite with no barrier, which may be too easy, the precursor alone first goes on depositing at 175 °C in rev-vdW-DF2. Only bare C atoms and chains become graphite, so any other fragments can jam the face, and delay that by over 100 K.", "rev-vdW-DF2": 473.0, "r²SCAN+rVV10": 498.0, "optB88-vdW": 473.0, "RPBE": 598.0}, {"member": "Ru(10-11)", "note": "None up to 923 K in RPBE. With shared crowding, 623 K. The cycles already deposit from 548 K in rev-vdW-DF2 (solid C), 548 K in r²SCAN+rVV10 (solid C) and 548 K in optB88-vdW (solid C), and only the favouring of that solid keeps this from counting. How much of it would form wasn't calculated. At 350 °C rev-vdW-DF2 favours solid C after Ru(Me-amd)2(CO)2, by 0.79 eV an atom. The model keeps such atoms on top, for another dose to remove, so a real film may be less pure, or that solid. As the precursor lands, a ligand already lets go of much of its hold on the metal, so its binding includes that, and its first barriers aren't those of the whole molecule. Whether a search finds such a form is partly chance, and can make similar precursors' binding differ by over 2 eV. The precursor's carbon has no sink in the model's main runs, so any that stays shuts the face, and limits the growth by assumption. A lack of deposition by the precursor alone, or a window's upper end, is therefore no sign that it's stable. In the other limit, if its carbon can also become graphite with no barrier, which may be too easy, the precursor alone first goes on depositing at 125 °C in rev-vdW-DF2. Only bare C atoms and chains become graphite, so any other fragments can jam the face, and delay that by over 100 K.", "rev-vdW-DF2": 573.0, "r²SCAN+rVV10": 598.0, "optB88-vdW": 573.0}, {"member": "Ru(10-15)", "note": "With shared crowding, 573 K. The cycles already deposit from 323 K in optB88-vdW (solid C), and only the favouring of that solid keeps this from counting. How much of it would form wasn't calculated. At 325 °C rev-vdW-DF2 favours solid C after Ru(Me-amd)2(CO)2, by 0.56 eV an atom. The model keeps such atoms on top, for another dose to remove, so a real film may be less pure, or that solid. In the model all sites are alike, and each fragment and top has the best place that was found, so on this face every site can act as the step's edge, and the terraces have no paths of their own. As the precursor lands, a ligand already lets go of much of its hold on the metal, so its binding includes that, and its first barriers aren't those of the whole molecule. Whether a search finds such a form is partly chance, and can make similar precursors' binding differ by over 2 eV. The precursor's carbon has no sink in the model's main runs, so any that stays shuts the face, and limits the growth by assumption. A lack of deposition by the precursor alone, or a window's upper end, is therefore no sign that it's stable. In the other limit, if its carbon can also become graphite with no barrier, which may be too easy, the precursor alone first goes on depositing at 125 °C in rev-vdW-DF2. Only bare C atoms and chains become graphite, so any other fragments can jam the face, and delay that by over 100 K. Growth counts as self-limited at 250 to 650 °C in rev-vdW-DF2; 75 to 125 and 175 to 650 °C in optB88-vdW; 250 to 650 °C in RPBE, though it's unlimited at a lower temperature. Only thresholds tell the two apart, so it may still rise in step with the dose. At 125 °C in optB88-vdW the cycles don't settle, but swing, and their mean is given. Such swings need the model's uniform layer, and may not be real.", "rev-vdW-DF2": 373.0, "r²SCAN+rVV10": 573.0, "optB88-vdW": 348.0, "RPBE": 398.0}], "agreement": {"margin": 25.0, "all methods but RPBE": {"on_each_member's_sign": {"agree": 3, "disagree": 0}, "on_each_pair's_order": {"agree": 1, "disagree": 1, "too_close_to_tell": 1}}, "all methods": {"on_each_member's_sign": {"agree": 3, "disagree": 0}, "on_each_pair's_order": {"agree": 1, "disagree": 1, "too_close_to_tell": 1}}, "r²SCAN+rVV10 against rev-vdW-DF2": {"on_each_member's_sign": {"agree": 3, "disagree": 0}, "on_each_pair's_order": {"agree": 1, "disagree": 1, "too_close_to_tell": 1}, "mean_difference": 83.3, "mean_absolute_difference_as_percent_of_the_mean_size": 17.6, "mean_absolute_difference_in_changes_between_members_as_percent_of_their_mean_size": 87.5}, "optB88-vdW against rev-vdW-DF2": {"on_each_member's_sign": {"agree": 3, "disagree": 0}, "on_each_pair's_order": {"agree": 3, "disagree": 0}, "mean_difference": -8.33, "mean_absolute_difference_as_percent_of_the_mean_size": 1.8, "mean_absolute_difference_in_changes_between_members_as_percent_of_their_mean_size": 12.5}, "RPBE against rev-vdW-DF2": {"on_each_member's_sign": {"agree": 2, "disagree": 0}, "on_each_pair's_order": {"agree": 1, "disagree": 0}, "mean_difference": 75.0, "mean_absolute_difference_as_percent_of_the_mean_size": 17.7, "mean_absolute_difference_in_changes_between_members_as_percent_of_their_mean_size": 100.0}}}, {"quantity": "the lowest temperature at which one dose of the precursor by itself leaves a C atom a nm² in broken ligands, in K", "methods_and_checks": ["Our own mean-field simulations of thermal ALD on one face of the film, every 25 °C from 50 to 650 °C, with rate constants from plane-wave DFT: rev-vdW-DF2's structures and vibrations, and each functional's single points. Doses are 10 Pa of the precursor for 2 s and 100 Pa of each co-reactant for 10 s. optB88-vdW is close kin to rev-vdW-DF2, and RPBE has no dispersion, which can give a molecule a false barrier to landing. The model has only the film's own surface and buries free carbon only where a quantity says so, so it can miss the decomposition that ends a real window. It assumes that by-products never return, so that an uphill cycle can run, that a dose of Si or B limits itself, and that just one layer of a compound film can react in a cycle, and mixes freely. It also assumes that H and a co-reactant's own species don't crowd the precursor's, though in DFT's layers they do. Many windows rest on that, so a note gives rev-vdW-DF2's value with shared crowding where it differs. Each cycle has its own list of steps, whose choice can change a carbon-bearing precursor's growth hundreds of times, and decide whether there is any. A full layer can jam, since a step's products need their whole size in it, which can give a false lack of growth. Growth can be very sensitive to those sizes: making one residue 7% smaller cut one cycle's a hundredfold, and giving fragments that differ only in H their own sizes, in place of one, moved some onsets by over 200 K, in several functionals alike. Growth counts as the film's where it's near its composition, the precursor doesn't go on depositing with its residues, and no one foreign solid stays favoured, with over one atom a nm² of its foreign elements on the face, through all the doses (in unlimited growth, the precursor's) of the last cycle, or of most of the last ones where they swing. One usually is after some dose, so a real film may be impure. Growth doesn't count as self-limited where a longer dose of the precursor, or of a co-reactant with Al or Zn, was found to raise the deposit steeply, to several layers. All four functionals put every checked deposition from a halide, a carbonyl or RuO4 too far uphill, by about half of its enthalpy's mean size, so a lack of growth, or etching, may be false even where they agree. This model missed our pass mark against published processes (70% of each outcome right, and temperatures within 50 K, better than guessing their median and 75% in order). So did an earlier version, whose cases guided its changes. It ran at its own doses, on flat faces, and is fitted to no case, but wasn't built blind to any. Growth counted, self-limited or not, at any temperature that the paper tried, unless one foreign solid stayed favoured. The figures are rev-vdW-DF2's. Its new cases are too few for a pass. Of 6 processes that grew the metal, it grew it in 3, but all of those are just old cases with one more dose. In 6 that grew an oxide or a nitride, it grew no metal, but nothing else either. For 7 precursors, its temperatures of decomposition were a mean 219 K from the published ones (42% of the absolute temperature; +162 K with its sign), or 120 K (23%; +40 K) if their carbon can become graphite, against 85 K for guessing their median. Many of the published ones are only upper bounds, and one is disputed. On the old cases, which are no test of the changes, it grew the metal in 19 of the 24 that did (RPBE in 4, and rev-vdW-DF2 in 2 if every adsorbate crowds every other), and wrongly in 3 of the 11 that didn't. It was off by 78 K (16%; +58 K) in 18 lowest reported temperatures of growth, against 47 K for guessing, and by 267 K (50%; +255 K) in 8 of decomposition, or 126 K (24%; +37 K) with graphite, against 86 K. Temperatures outside 50 to 650 °C count as those ends, and without graphite 9 of the 15 precursors didn't decompose below 650 °C. Most of the processes that grew the metal burn the ligands of Ru, Rh or Ir, and none confirms the model's growth from a chloride, or of a silicide or an aluminide. The model also missed our pass mark on published processes for Co, Cu, Ni, Pt, W and four nitrides, with no silicide or aluminide among them. They were listed beforehand, but the model was then changed after runs on closely related cycles, and a few weren't calculated. In rev-vdW-DF2 it grew the metal in 13 of 15 that did (7 if every adsorbate crowds every other, and 4 in RPBE), though two of those were only a Cu precursor's own decomposition. The count stayed at 13 until more of nitrogen's steps were added, which made it 14, but that came after these results had been seen, so the gain is no test. It grew the metal in just 2 of 12 more that had been set aside as poorer tests. It grew a conducting nitride in 2 of 10 that did, and only from 450 °C. Of 28 that gave an oxide, another nitride or nothing, it wrongly grew the conductor in 11 (4 with that crowding), and nothing in 14. With O₂ or O₃ as the only co-reactant, all 12 processes of Co, Cu, Ni and W really gave oxides, but it gave the metal in 7. It was off by a mean 122 K (23% of the absolute temperature; +89 K with its sign) in 11 lowest reported temperatures of growth, most of all on the nitrides, against 79 K for guessing their median. In 11 temperatures of decomposition, many only bounds and none on Cu or Ni, it was off by 264 K (51%; +264 K), or 135 K (26%; +84 K) with graphite, against 66 K. Those figures count as 650 °C the 2 that didn't grow below that, and the 7 that didn't decompose (1 with graphite)."], "members": [{"member": "Ru(0001)", "note": "Perhaps lower in rev-vdW-DF2, r²SCAN+rVV10, optB88-vdW and RPBE. As the precursor lands, a ligand already lets go of much of its hold on the metal, so its binding includes that, and its first barriers aren't those of the whole molecule. Whether a search finds such a form is partly chance, and can make similar precursors' binding differ by over 2 eV. The precursor's carbon has no sink in the model's main runs, so any that stays shuts the face, and limits the growth by assumption. A lack of deposition by the precursor alone, or a window's upper end, is therefore no sign that it's stable. In the other limit, if its carbon can also become graphite with no barrier, which may be too easy, the precursor alone first goes on depositing at 175 °C in rev-vdW-DF2. Only bare C atoms and chains become graphite, so any other fragments can jam the face, and delay that by over 100 K.", "rev-vdW-DF2": 323.0, "r²SCAN+rVV10": 323.0, "optB88-vdW": 323.0, "RPBE": 323.0}, {"member": "Ru(10-11)", "note": "Perhaps lower in rev-vdW-DF2, r²SCAN+rVV10, optB88-vdW and RPBE. As the precursor lands, a ligand already lets go of much of its hold on the metal, so its binding includes that, and its first barriers aren't those of the whole molecule. Whether a search finds such a form is partly chance, and can make similar precursors' binding differ by over 2 eV. The precursor's carbon has no sink in the model's main runs, so any that stays shuts the face, and limits the growth by assumption. A lack of deposition by the precursor alone, or a window's upper end, is therefore no sign that it's stable. In the other limit, if its carbon can also become graphite with no barrier, which may be too easy, the precursor alone first goes on depositing at 125 °C in rev-vdW-DF2. Only bare C atoms and chains become graphite, so any other fragments can jam the face, and delay that by over 100 K.", "rev-vdW-DF2": 323.0, "r²SCAN+rVV10": 323.0, "optB88-vdW": 323.0, "RPBE": 323.0}, {"member": "Ru(10-15)", "note": "Perhaps lower in rev-vdW-DF2, r²SCAN+rVV10, optB88-vdW and RPBE. In the model all sites are alike, and each fragment and top has the best place that was found, so on this face every site can act as the step's edge, and the terraces have no paths of their own. As the precursor lands, a ligand already lets go of much of its hold on the metal, so its binding includes that, and its first barriers aren't those of the whole molecule. Whether a search finds such a form is partly chance, and can make similar precursors' binding differ by over 2 eV. The precursor's carbon has no sink in the model's main runs, so any that stays shuts the face, and limits the growth by assumption. A lack of deposition by the precursor alone, or a window's upper end, is therefore no sign that it's stable. In the other limit, if its carbon can also become graphite with no barrier, which may be too easy, the precursor alone first goes on depositing at 125 °C in rev-vdW-DF2. Only bare C atoms and chains become graphite, so any other fragments can jam the face, and delay that by over 100 K.", "rev-vdW-DF2": 323.0, "r²SCAN+rVV10": 323.0, "optB88-vdW": 323.0, "RPBE": 323.0}], "agreement": {"margin": 25.0, "all methods but RPBE": {"on_each_member's_sign": {"agree": 3, "disagree": 0}, "on_each_pair's_order": {"agree": 0, "disagree": 0, "too_close_to_tell": 3}}, "all methods": {"on_each_member's_sign": {"agree": 3, "disagree": 0}, "on_each_pair's_order": {"agree": 0, "disagree": 0, "too_close_to_tell": 3}}, "r²SCAN+rVV10 against rev-vdW-DF2": {"on_each_member's_sign": {"agree": 3, "disagree": 0}, "on_each_pair's_order": {"agree": 0, "disagree": 0, "too_close_to_tell": 3}, "mean_difference": 0.0, "mean_absolute_difference_as_percent_of_the_mean_size": 0.0, "mean_absolute_difference_in_changes_between_members_as_percent_of_their_mean_size": null}, "optB88-vdW against rev-vdW-DF2": {"on_each_member's_sign": {"agree": 3, "disagree": 0}, "on_each_pair's_order": {"agree": 0, "disagree": 0, "too_close_to_tell": 3}, "mean_difference": 0.0, "mean_absolute_difference_as_percent_of_the_mean_size": 0.0, "mean_absolute_difference_in_changes_between_members_as_percent_of_their_mean_size": null}, "RPBE against rev-vdW-DF2": {"on_each_member's_sign": {"agree": 3, "disagree": 0}, "on_each_pair's_order": {"agree": 0, "disagree": 0, "too_close_to_tell": 3}, "mean_difference": 0.0, "mean_absolute_difference_as_percent_of_the_mean_size": 0.0, "mean_absolute_difference_in_changes_between_members_as_percent_of_their_mean_size": null}}}, {"quantity": "the lowest temperature at which the precursor by itself goes on depositing if its carbon can also become graphite with no barrier, in K", "methods_and_checks": ["Our own mean-field simulations of thermal ALD on one face of the film, every 25 °C from 50 to 650 °C, with rate constants from plane-wave DFT: rev-vdW-DF2's structures and vibrations, and each functional's single points. Doses are 10 Pa of the precursor for 2 s and 100 Pa of each co-reactant for 10 s. optB88-vdW is close kin to rev-vdW-DF2, and RPBE has no dispersion, which can give a molecule a false barrier to landing. The model has only the film's own surface and buries free carbon only where a quantity says so, so it can miss the decomposition that ends a real window. It assumes that by-products never return, so that an uphill cycle can run, that a dose of Si or B limits itself, and that just one layer of a compound film can react in a cycle, and mixes freely. It also assumes that H and a co-reactant's own species don't crowd the precursor's, though in DFT's layers they do. Many windows rest on that, so a note gives rev-vdW-DF2's value with shared crowding where it differs. Each cycle has its own list of steps, whose choice can change a carbon-bearing precursor's growth hundreds of times, and decide whether there is any. A full layer can jam, since a step's products need their whole size in it, which can give a false lack of growth. Growth can be very sensitive to those sizes: making one residue 7% smaller cut one cycle's a hundredfold, and giving fragments that differ only in H their own sizes, in place of one, moved some onsets by over 200 K, in several functionals alike. Growth counts as the film's where it's near its composition, the precursor doesn't go on depositing with its residues, and no one foreign solid stays favoured, with over one atom a nm² of its foreign elements on the face, through all the doses (in unlimited growth, the precursor's) of the last cycle, or of most of the last ones where they swing. One usually is after some dose, so a real film may be impure. Growth doesn't count as self-limited where a longer dose of the precursor, or of a co-reactant with Al or Zn, was found to raise the deposit steeply, to several layers. All four functionals put every checked deposition from a halide, a carbonyl or RuO4 too far uphill, by about half of its enthalpy's mean size, so a lack of growth, or etching, may be false even where they agree. This model missed our pass mark against published processes (70% of each outcome right, and temperatures within 50 K, better than guessing their median and 75% in order). So did an earlier version, whose cases guided its changes. It ran at its own doses, on flat faces, and is fitted to no case, but wasn't built blind to any. Growth counted, self-limited or not, at any temperature that the paper tried, unless one foreign solid stayed favoured. The figures are rev-vdW-DF2's. Its new cases are too few for a pass. Of 6 processes that grew the metal, it grew it in 3, but all of those are just old cases with one more dose. In 6 that grew an oxide or a nitride, it grew no metal, but nothing else either. For 7 precursors, its temperatures of decomposition were a mean 219 K from the published ones (42% of the absolute temperature; +162 K with its sign), or 120 K (23%; +40 K) if their carbon can become graphite, against 85 K for guessing their median. Many of the published ones are only upper bounds, and one is disputed. On the old cases, which are no test of the changes, it grew the metal in 19 of the 24 that did (RPBE in 4, and rev-vdW-DF2 in 2 if every adsorbate crowds every other), and wrongly in 3 of the 11 that didn't. It was off by 78 K (16%; +58 K) in 18 lowest reported temperatures of growth, against 47 K for guessing, and by 267 K (50%; +255 K) in 8 of decomposition, or 126 K (24%; +37 K) with graphite, against 86 K. Temperatures outside 50 to 650 °C count as those ends, and without graphite 9 of the 15 precursors didn't decompose below 650 °C. Most of the processes that grew the metal burn the ligands of Ru, Rh or Ir, and none confirms the model's growth from a chloride, or of a silicide or an aluminide. The model also missed our pass mark on published processes for Co, Cu, Ni, Pt, W and four nitrides, with no silicide or aluminide among them. They were listed beforehand, but the model was then changed after runs on closely related cycles, and a few weren't calculated. In rev-vdW-DF2 it grew the metal in 13 of 15 that did (7 if every adsorbate crowds every other, and 4 in RPBE), though two of those were only a Cu precursor's own decomposition. The count stayed at 13 until more of nitrogen's steps were added, which made it 14, but that came after these results had been seen, so the gain is no test. It grew the metal in just 2 of 12 more that had been set aside as poorer tests. It grew a conducting nitride in 2 of 10 that did, and only from 450 °C. Of 28 that gave an oxide, another nitride or nothing, it wrongly grew the conductor in 11 (4 with that crowding), and nothing in 14. With O₂ or O₃ as the only co-reactant, all 12 processes of Co, Cu, Ni and W really gave oxides, but it gave the metal in 7. It was off by a mean 122 K (23% of the absolute temperature; +89 K with its sign) in 11 lowest reported temperatures of growth, most of all on the nitrides, against 79 K for guessing their median. In 11 temperatures of decomposition, many only bounds and none on Cu or Ni, it was off by 264 K (51%; +264 K), or 135 K (26%; +84 K) with graphite, against 66 K. Those figures count as 650 °C the 2 that didn't grow below that, and the 7 that didn't decompose (1 with graphite)."], "members": [{"member": "Ru(0001)", "note": "No temperature can be given in RPBE. As the precursor lands, a ligand already lets go of much of its hold on the metal, so its binding includes that, and its first barriers aren't those of the whole molecule. Whether a search finds such a form is partly chance, and can make similar precursors' binding differ by over 2 eV. The precursor's carbon has no sink in the model's main runs, so any that stays shuts the face, and limits the growth by assumption. A lack of deposition by the precursor alone, or a window's upper end, is therefore no sign that it's stable. In the other limit, if its carbon can also become graphite with no barrier, which may be too easy, the precursor alone first goes on depositing at 175 °C in rev-vdW-DF2. Only bare C atoms and chains become graphite, so any other fragments can jam the face, and delay that by over 100 K.", "rev-vdW-DF2": 448.0, "r²SCAN+rVV10": 473.0, "optB88-vdW": 448.0}, {"member": "Ru(10-11)", "note": "No temperature can be given in RPBE. With shared crowding, 423 K. As the precursor lands, a ligand already lets go of much of its hold on the metal, so its binding includes that, and its first barriers aren't those of the whole molecule. Whether a search finds such a form is partly chance, and can make similar precursors' binding differ by over 2 eV. The precursor's carbon has no sink in the model's main runs, so any that stays shuts the face, and limits the growth by assumption. A lack of deposition by the precursor alone, or a window's upper end, is therefore no sign that it's stable. In the other limit, if its carbon can also become graphite with no barrier, which may be too easy, the precursor alone first goes on depositing at 125 °C in rev-vdW-DF2. Only bare C atoms and chains become graphite, so any other fragments can jam the face, and delay that by over 100 K.", "rev-vdW-DF2": 398.0, "r²SCAN+rVV10": 448.0, "optB88-vdW": 398.0}, {"member": "Ru(10-15)", "note": "With shared crowding, 348 K. In the model all sites are alike, and each fragment and top has the best place that was found, so on this face every site can act as the step's edge, and the terraces have no paths of their own. As the precursor lands, a ligand already lets go of much of its hold on the metal, so its binding includes that, and its first barriers aren't those of the whole molecule. Whether a search finds such a form is partly chance, and can make similar precursors' binding differ by over 2 eV. The precursor's carbon has no sink in the model's main runs, so any that stays shuts the face, and limits the growth by assumption. A lack of deposition by the precursor alone, or a window's upper end, is therefore no sign that it's stable. In the other limit, if its carbon can also become graphite with no barrier, which may be too easy, the precursor alone first goes on depositing at 125 °C in rev-vdW-DF2. Only bare C atoms and chains become graphite, so any other fragments can jam the face, and delay that by over 100 K.", "rev-vdW-DF2": 398.0, "r²SCAN+rVV10": 423.0, "optB88-vdW": 448.0, "RPBE": 398.0}], "agreement": {"margin": 25.0, "all methods but RPBE": {"on_each_member's_sign": {"agree": 3, "disagree": 0}, "on_each_pair's_order": {"agree": 0, "disagree": 0, "too_close_to_tell": 3}}, "all methods": {"on_each_member's_sign": {"agree": 3, "disagree": 0}, "on_each_pair's_order": {"agree": 0, "disagree": 0, "too_close_to_tell": 3}}, "r²SCAN+rVV10 against rev-vdW-DF2": {"on_each_member's_sign": {"agree": 3, "disagree": 0}, "on_each_pair's_order": {"agree": 1, "disagree": 0, "too_close_to_tell": 2}, "mean_difference": 33.3, "mean_absolute_difference_as_percent_of_the_mean_size": 8.0, "mean_absolute_difference_in_changes_between_members_as_percent_of_their_mean_size": 50.0}, "optB88-vdW against rev-vdW-DF2": {"on_each_member's_sign": {"agree": 3, "disagree": 0}, "on_each_pair's_order": {"agree": 1, "disagree": 0, "too_close_to_tell": 2}, "mean_difference": 16.7, "mean_absolute_difference_as_percent_of_the_mean_size": 4.0, "mean_absolute_difference_in_changes_between_members_as_percent_of_their_mean_size": 100.0}}}, {"quantity": "the width of the film's window of self-limited growth up to 400 °C, in K (25 for each temperature in it)", "methods_and_checks": ["Our own mean-field simulations of thermal ALD on one face of the film, every 25 °C from 50 to 650 °C, with rate constants from plane-wave DFT: rev-vdW-DF2's structures and vibrations, and each functional's single points. Doses are 10 Pa of the precursor for 2 s and 100 Pa of each co-reactant for 10 s. optB88-vdW is close kin to rev-vdW-DF2, and RPBE has no dispersion, which can give a molecule a false barrier to landing. The model has only the film's own surface and buries free carbon only where a quantity says so, so it can miss the decomposition that ends a real window. It assumes that by-products never return, so that an uphill cycle can run, that a dose of Si or B limits itself, and that just one layer of a compound film can react in a cycle, and mixes freely. It also assumes that H and a co-reactant's own species don't crowd the precursor's, though in DFT's layers they do. Many windows rest on that, so a note gives rev-vdW-DF2's value with shared crowding where it differs. Each cycle has its own list of steps, whose choice can change a carbon-bearing precursor's growth hundreds of times, and decide whether there is any. A full layer can jam, since a step's products need their whole size in it, which can give a false lack of growth. Growth can be very sensitive to those sizes: making one residue 7% smaller cut one cycle's a hundredfold, and giving fragments that differ only in H their own sizes, in place of one, moved some onsets by over 200 K, in several functionals alike. Growth counts as the film's where it's near its composition, the precursor doesn't go on depositing with its residues, and no one foreign solid stays favoured, with over one atom a nm² of its foreign elements on the face, through all the doses (in unlimited growth, the precursor's) of the last cycle, or of most of the last ones where they swing. One usually is after some dose, so a real film may be impure. Growth doesn't count as self-limited where a longer dose of the precursor, or of a co-reactant with Al or Zn, was found to raise the deposit steeply, to several layers. All four functionals put every checked deposition from a halide, a carbonyl or RuO4 too far uphill, by about half of its enthalpy's mean size, so a lack of growth, or etching, may be false even where they agree. This model missed our pass mark against published processes (70% of each outcome right, and temperatures within 50 K, better than guessing their median and 75% in order). So did an earlier version, whose cases guided its changes. It ran at its own doses, on flat faces, and is fitted to no case, but wasn't built blind to any. Growth counted, self-limited or not, at any temperature that the paper tried, unless one foreign solid stayed favoured. The figures are rev-vdW-DF2's. Its new cases are too few for a pass. Of 6 processes that grew the metal, it grew it in 3, but all of those are just old cases with one more dose. In 6 that grew an oxide or a nitride, it grew no metal, but nothing else either. For 7 precursors, its temperatures of decomposition were a mean 219 K from the published ones (42% of the absolute temperature; +162 K with its sign), or 120 K (23%; +40 K) if their carbon can become graphite, against 85 K for guessing their median. Many of the published ones are only upper bounds, and one is disputed. On the old cases, which are no test of the changes, it grew the metal in 19 of the 24 that did (RPBE in 4, and rev-vdW-DF2 in 2 if every adsorbate crowds every other), and wrongly in 3 of the 11 that didn't. It was off by 78 K (16%; +58 K) in 18 lowest reported temperatures of growth, against 47 K for guessing, and by 267 K (50%; +255 K) in 8 of decomposition, or 126 K (24%; +37 K) with graphite, against 86 K. Temperatures outside 50 to 650 °C count as those ends, and without graphite 9 of the 15 precursors didn't decompose below 650 °C. Most of the processes that grew the metal burn the ligands of Ru, Rh or Ir, and none confirms the model's growth from a chloride, or of a silicide or an aluminide. The model also missed our pass mark on published processes for Co, Cu, Ni, Pt, W and four nitrides, with no silicide or aluminide among them. They were listed beforehand, but the model was then changed after runs on closely related cycles, and a few weren't calculated. In rev-vdW-DF2 it grew the metal in 13 of 15 that did (7 if every adsorbate crowds every other, and 4 in RPBE), though two of those were only a Cu precursor's own decomposition. The count stayed at 13 until more of nitrogen's steps were added, which made it 14, but that came after these results had been seen, so the gain is no test. It grew the metal in just 2 of 12 more that had been set aside as poorer tests. It grew a conducting nitride in 2 of 10 that did, and only from 450 °C. Of 28 that gave an oxide, another nitride or nothing, it wrongly grew the conductor in 11 (4 with that crowding), and nothing in 14. With O₂ or O₃ as the only co-reactant, all 12 processes of Co, Cu, Ni and W really gave oxides, but it gave the metal in 7. It was off by a mean 122 K (23% of the absolute temperature; +89 K with its sign) in 11 lowest reported temperatures of growth, most of all on the nitrides, against 79 K for guessing their median. In 11 temperatures of decomposition, many only bounds and none on Cu or Ni, it was off by 264 K (51%; +264 K), or 135 K (26%; +84 K) with graphite, against 66 K. Those figures count as 650 °C the 2 that didn't grow below that, and the 7 that didn't decompose (1 with graphite)."], "members": [{"member": "Ru(0001)", "note": "With shared crowding, 25 K. The precursor's own deposition leaves 25 K of rev-vdW-DF2's window if its carbon can also become graphite with no barrier. At 300 °C rev-vdW-DF2 favours solid C after Ru(Me-amd)2(CO)2, by 0.99 eV an atom. The model keeps such atoms on top, for another dose to remove, so a real film may be less pure, or that solid. As the precursor lands, a ligand already lets go of much of its hold on the metal, so its binding includes that, and its first barriers aren't those of the whole molecule. Whether a search finds such a form is partly chance, and can make similar precursors' binding differ by over 2 eV. The precursor's carbon has no sink in the model's main runs, so any that stays shuts the face, and limits the growth by assumption. A lack of deposition by the precursor alone, or a window's upper end, is therefore no sign that it's stable. In the other limit, if its carbon can also become graphite with no barrier, which may be too easy, the precursor alone first goes on depositing at 175 °C in rev-vdW-DF2. Only bare C atoms and chains become graphite, so any other fragments can jam the face, and delay that by over 100 K.", "rev-vdW-DF2": 225.0, "r²SCAN+rVV10": 200.0, "optB88-vdW": 225.0, "RPBE": 25.0}, {"member": "Ru(10-11)", "note": "With shared crowding, 75 K. The precursor's own deposition leaves 0 K of rev-vdW-DF2's window if its carbon can also become graphite with no barrier. At 350 °C rev-vdW-DF2 favours solid C after Ru(Me-amd)2(CO)2, by 0.79 eV an atom. The model keeps such atoms on top, for another dose to remove, so a real film may be less pure, or that solid. As the precursor lands, a ligand already lets go of much of its hold on the metal, so its binding includes that, and its first barriers aren't those of the whole molecule. Whether a search finds such a form is partly chance, and can make similar precursors' binding differ by over 2 eV. The precursor's carbon has no sink in the model's main runs, so any that stays shuts the face, and limits the growth by assumption. A lack of deposition by the precursor alone, or a window's upper end, is therefore no sign that it's stable. In the other limit, if its carbon can also become graphite with no barrier, which may be too easy, the precursor alone first goes on depositing at 125 °C in rev-vdW-DF2. Only bare C atoms and chains become graphite, so any other fragments can jam the face, and delay that by over 100 K.", "rev-vdW-DF2": 125.0, "r²SCAN+rVV10": 100.0, "optB88-vdW": 125.0, "RPBE": 0.0}, {"member": "Ru(10-15)", "note": "With shared crowding, 125 K. The precursor's own deposition leaves 25 K of rev-vdW-DF2's window if its carbon can also become graphite with no barrier. At 325 °C rev-vdW-DF2 favours solid C after Ru(Me-amd)2(CO)2, by 0.56 eV an atom. The model keeps such atoms on top, for another dose to remove, so a real film may be less pure, or that solid. In the model all sites are alike, and each fragment and top has the best place that was found, so on this face every site can act as the step's edge, and the terraces have no paths of their own. As the precursor lands, a ligand already lets go of much of its hold on the metal, so its binding includes that, and its first barriers aren't those of the whole molecule. Whether a search finds such a form is partly chance, and can make similar precursors' binding differ by over 2 eV. The precursor's carbon has no sink in the model's main runs, so any that stays shuts the face, and limits the growth by assumption. A lack of deposition by the precursor alone, or a window's upper end, is therefore no sign that it's stable. In the other limit, if its carbon can also become graphite with no barrier, which may be too easy, the precursor alone first goes on depositing at 125 °C in rev-vdW-DF2. Only bare C atoms and chains become graphite, so any other fragments can jam the face, and delay that by over 100 K. Growth counts as self-limited at 250 to 650 °C in rev-vdW-DF2; 75 to 125 and 175 to 650 °C in optB88-vdW; 250 to 650 °C in RPBE, though it's unlimited at a lower temperature. Only thresholds tell the two apart, so it may still rise in step with the dose. At 125 °C in optB88-vdW the cycles don't settle, but swing, and their mean is given. Such swings need the model's uniform layer, and may not be real.", "rev-vdW-DF2": 200.0, "r²SCAN+rVV10": 125.0, "optB88-vdW": 250.0, "RPBE": 175.0}], "agreement": {"margin": 25.0, "all methods but RPBE": {"on_each_member's_sign": {"agree": 3, "disagree": 0}, "on_each_pair's_order": {"agree": 1, "disagree": 0, "too_close_to_tell": 2}}, "all methods": {"on_each_member's_sign": {"agree": 1, "disagree": 0, "too_close_to_tell": 2}, "on_each_pair's_order": {"agree": 0, "disagree": 1, "too_close_to_tell": 2}}, "r²SCAN+rVV10 against rev-vdW-DF2": {"on_each_member's_sign": {"agree": 3, "disagree": 0}, "on_each_pair's_order": {"agree": 1, "disagree": 0, "too_close_to_tell": 2}, "mean_difference": -41.7, "mean_absolute_difference_as_percent_of_the_mean_size": 22.7, "mean_absolute_difference_in_changes_between_members_as_percent_of_their_mean_size": 50.0}, "optB88-vdW against rev-vdW-DF2": {"on_each_member's_sign": {"agree": 3, "disagree": 0}, "on_each_pair's_order": {"agree": 2, "disagree": 0, "too_close_to_tell": 1}, "mean_difference": 16.7, "mean_absolute_difference_as_percent_of_the_mean_size": 9.1, "mean_absolute_difference_in_changes_between_members_as_percent_of_their_mean_size": 50.0}, "RPBE against rev-vdW-DF2": {"on_each_member's_sign": {"agree": 1, "disagree": 0, "too_close_to_tell": 2}, "on_each_pair's_order": {"agree": 1, "disagree": 0, "too_close_to_tell": 2}, "mean_difference": -117.0, "mean_absolute_difference_as_percent_of_the_mean_size": 63.6, "mean_absolute_difference_in_changes_between_members_as_percent_of_their_mean_size": 175.0}}}]}